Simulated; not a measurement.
{"material": "amorphous As₃₃Si₁₅Ge₆Se₄₆", "family": "chalcogenide glasses", "design": {"Ge": 6, "As": 33, "Sb": 0, "Si": 15, "Ga": 0, "chalcogens": {"Se": 100}}, "nominal_atomic_percent": {"As": 33, "Si": 15, "Ge": 6, "Se": 46.0}, "method": "One small cell of this glass, which a learned potential quenched from the melt. r²SCAN-D3 in the DFT code relaxed the atoms without spin, in a cell whose volume the potential had set, and HSE06 was run on the result. A gap lies between a cell's highest filled and lowest empty levels at Γ. The gap without tail states leaves about four orbitals per hundred atoms out of each band. The formation energy is from the elements' crystals, with no correction. The quench is many orders of magnitude faster than any real melt's, and the glass has no hydrogen or pores, so a deposited film may be denser or lighter. This composition may crystallise or unmix when it is really melted. In tests r²SCAN-D3 lowered the potential's resting cells by 20 to 75 meV/atom, so the potential's structures are approximate.", "check_against_measurements": "None of these values has been checked against measurements.", "atoms_in_the_cell": {"As": 26, "Ge": 5, "Se": 37, "Si": 12}, "shows_crystalline_order": false, "formation_energy_ev_per_atom": -0.154, "r2scan_gap_ev": 0.873, "r2scan_gap_without_tail_states_ev": 1.815, "hse06_gap_ev": 1.28, "hse06_gap_without_tail_states_ev": 2.296, "relaxation": {"converged": true, "steps": 14, "energy_change_ev": -1.611, "largest_force_left_ev_per_angstrom": 0.04}, "structure_from_the_learned_potential": {"cubic_cell_side_angstrom": 13.431, "positions_angstrom": {"As": [[3.877, 1.467, 10.325], [12.796, 7.738, 4.033], [0.343, 4.357, 2.671], [0.086, 12.766, 1.943], [1.3, 1.379, 4.767], [0.684, 4.573, 6.043], [5.556, 0.483, 8.743], [4.049, 9.786, 1.858], [4.519, 13.189, 12.064], [7.216, 2.247, 9.282], [1.168, 7.49, 0.675], [2.176, 12.951, 3.311], [3.497, 6.957, 0.042], [4.534, 7.416, 2.319], [11.391, 8.661, 12.637], [7.958, 10.618, 12.599], [6.123, 12.206, 10.473], [0.669, 9.855, 3.937], [10.373, 9.357, 10.491], [6.456, 0.608, 13.372], [4.13, 9.329, 12.859], [7.968, 3.957, 2.102], [10.039, 10.311, 0.552], [9.055, 1.339, 10.704], [1.311, 6.641, 3.025], [2.292, 4.59, 4.144]], "Ge": [[7.853, 9.406, 3.471], [1.279, 9.957, 7.555], [12.203, 8.943, 8.892], [11.308, 11.716, 10.751], [5.243, 1.403, 1.948]], "Se": [[10.463, 3.017, 7.466], [9.743, 12.959, 9.318], [6.907, 7.449, 11.02], [4.724, 10.346, 9.756], [8.807, 1.73, 2.6], [5.568, 3.74, 2.3], [7.931, 3.89, 13.11], [8.586, 0.099, 6.108], [0.923, 9.475, 9.847], [2.125, 7.914, 6.643], [2.957, 11.389, 6.667], [12.729, 2.538, 10.186], [5.621, 7.411, 7.625], [12.242, 11.223, 3.28], [3.174, 1.664, 6.312], [11.956, 6.812, 7.777], [6.822, 7.558, 1.433], [6.903, 11.858, 0.936], [12.262, 4.195, 4.549], [2.877, 1.195, 1.727], [4.95, 3.887, 11.496], [5.905, 10.015, 4.875], [9.916, 5.15, 10.356], [10.733, 12.414, 13.041], [12.435, 10.42, 7.025], [1.033, 11.251, 0.29], [0.007, 0.207, 6.424], [8.446, 7.58, 5.023], [1.603, 3.382, 12.995], [13.354, 6.109, 11.179], [2.003, 13.377, 9.627], [11.536, 3.606, 0.104], [9.895, 7.01, 0.176], [7.149, 3.277, 5.697], [8.023, 9.902, 8.066], [5.777, 0.111, 3.872], [1.95, 5.644, 10.02]], "Si": [[7.566, 1.365, 4.499], [2.089, 13.385, 7.353], [13.111, 3.976, 11.93], [1.663, 9.599, 1.736], [0.146, 6.908, 6.144], [10.528, 3.022, 9.768], [6.372, 8.833, 9.243], [2.983, 4.832, 11.891], [8.388, 2.089, 7.212], [7.014, 8.708, 6.36], [9.91, 4.93, 12.64], [6.448, 8.751, 12.859]]}}, "structure_relaxed_by_dft": {"cubic_cell_side_angstrom": 13.431, "positions_angstrom": {"As": [[3.799, 1.56, 10.586], [12.578, 7.636, 3.843], [0.256, 4.11, 2.733], [0.071, 12.813, 1.992], [1.78, 1.409, 5.082], [13.358, 4.417, 6.092], [5.486, 0.799, 8.905], [3.934, 9.631, 1.863], [4.638, 13.127, 12.082], [7.298, 2.432, 9.264], [0.933, 7.381, 0.703], [2.252, 13.099, 3.289], [3.292, 6.886, 0.1], [4.482, 7.241, 2.292], [11.391, 8.942, 12.611], [7.747, 10.631, 12.577], [6.307, 12.346, 10.364], [0.553, 9.706, 3.95], [10.376, 9.69, 10.525], [6.579, 0.597, 13.353], [3.978, 9.19, 12.83], [7.938, 4.069, 2.188], [9.894, 10.455, 0.472], [9.114, 1.419, 10.656], [1.138, 6.465, 2.994], [1.864, 3.894, 4.602]], "Ge": [[8.054, 8.954, 3.356], [1.218, 9.801, 7.483], [12.099, 9.038, 8.912], [11.671, 12.009, 10.756], [5.285, 1.375, 1.885]], "Se": [[10.378, 3.315, 7.46], [9.938, 13.112, 9.266], [6.784, 7.403, 10.971], [4.921, 10.485, 9.685], [8.803, 1.834, 2.567], [5.537, 3.709, 2.312], [8.041, 4.083, 13.204], [8.639, 0.209, 6.074], [0.899, 9.367, 9.794], [1.893, 7.684, 6.55], [2.87, 11.243, 6.629], [12.775, 2.533, 10.114], [5.547, 7.415, 7.623], [12.278, 11.309, 3.33], [3.678, 1.243, 6.613], [11.69, 6.969, 7.718], [6.681, 7.356, 1.292], [6.869, 11.882, 1.012], [11.799, 4.133, 4.247], [2.893, 1.264, 1.647], [5.113, 3.989, 11.47], [6.169, 9.823, 4.692], [10.036, 5.29, 10.417], [10.697, 12.508, 13.062], [12.43, 10.534, 7.045], [1.092, 11.287, 0.428], [0.225, 0.546, 6.654], [8.489, 7.214, 5.048], [1.683, 3.491, 12.898], [0.036, 6.182, 10.936], [2.199, 13.028, 9.832], [11.689, 3.833, 0.036], [9.94, 7.198, 0.222], [7.09, 3.313, 5.62], [8.188, 9.645, 7.955], [5.777, 0.117, 3.838], [2.222, 5.84, 10.097]], "Si": [[7.563, 1.397, 4.459], [2.209, 13.209, 7.625], [13.206, 4.058, 11.76], [1.553, 9.466, 1.758], [13.257, 6.858, 6.05], [10.567, 3.115, 9.741], [6.432, 8.833, 9.183], [3.199, 4.904, 11.917], [8.379, 2.214, 7.179], [7.085, 8.488, 6.278], [9.99, 5.142, 12.68], [6.344, 8.706, 12.818]]}}, "run_times": ["a learned potential's quench at 0.5 K/ps in LAMMPS, 4 melts to a run, 4 runs (400 atoms): 5,182 to 5,330 s each on 4 vCPUs (AMD EPYC).", "a learned potential's quench of 6 small cells in LAMMPS (80 atoms): 147 s on 4 vCPUs (AMD EPYC).", "r²SCAN-D3 relaxation, 6 runs (78 to 80 atoms): 106 to 238 s each on 16 vCPUs (AMD EPYC, Intel Xeon).", "r²SCAN-D3 single point, 6 runs (78 to 80 atoms): 13 to 23 s each on 16 vCPUs (AMD EPYC, Intel Xeon).", "HSE06 single point, 6 runs (78 to 80 atoms): 27 to 41 s each on 16 vCPUs (AMD EPYC)."]}